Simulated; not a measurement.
{"formula": "V3MoSe8", "space_group": "Pm", "property": "orbital make-up of the electronic states", "method": {"name": "r²SCAN+rVV10, with Löwdin's projections of the states", "program": "our DFT code", "known_error": "In our tests on 61 crystals, our DFT code and VASP agreed within 0.05 eV on a centre and 1 point on a share nine times in ten, but another choice of orbitals often changes a share by 10 to 60% of itself, and typically moves a centre by 0.1 eV, or by 0.3 for an early metal's d and 0.7 for a metal's p."}, "notes": ["Our DFT code projects the states on free atoms' orbitals, made orthogonal by Löwdin's method, and our own script averages over energy, so counts and shares are approximate.", "A shell's centre is the mean energy of the middle 80% of its filled states, over all its element's atoms, and its marks are the means around their 10% and 90% points. Its count includes its share of the bonds, so a formally empty shell has one too.", "Energies are from the Fermi level, and states are counted down to −17 eV. A shell may have gaps between its marks, so its centre is a mean and needn't be a level. Weight in a distant band can pull a mark far out, and the centre too.", "Densities of states are of both spins, and are converged to about 5%, except beside narrow peaks and in dips. Those at the Fermi level are averaged over about 0.1 eV, so beside a steep edge they take in its tail.", "The rest of the states lies in shells that aren't named, such as most elements' outer s, or in no orbital, as between the atoms. Most metals' empty p shells aren't projected on, so their neighbours' counts and shares take in part of that weight.", "These states are calculated without spin–orbit coupling, which would split Se 4p.", "The remaining notes are on the crystal's structure and ground state.", "Without a U, r²SCAN+rVV10 can turn an insulating sulfide or selenide with moments into a metal, as r²SCAN did GaV₄S₈ in our tests, though most such metals had no gap in HSE06 either.", "r²SCAN+rVV10 can give a metal moments that are too large, or that the real one lacks, and can choose the wrong order."], "caution": "The crystal's structure or ground state is in some doubt; see the notes after the results.", "structure": {"cell": {"a": 5.782, "b": 3.322, "c": 12.896, "beta": 98.65}, "sites": [["V", "1a", 0, 0, 0], ["V", "1a", 0.4941, 0, 0.499], ["V", "1b", 0.4999, 0.5, 0.9998], ["Mo", "1b", 0.0028, 0.5, 0.4991], ["Se", "1a", 0.2912, 0, 0.8755], ["Se", "1a", 0.3744, 0, 0.1236], ["Se", "1a", 0.7869, 0, 0.3726], ["Se", "1a", 0.8717, 0, 0.6255], ["Se", "1b", 0.2966, 0.5, 0.3727], ["Se", "1b", 0.3813, 0.5, 0.6251], ["Se", "1b", 0.7915, 0.5, 0.8758], ["Se", "1b", 0.8746, 0.5, 0.1239]], "relaxed_in": "r²SCAN+rVV10", "starting_structure": "a guess, made by putting other elements into another crystal's structure, and relaxing or resizing it with learned potentials"}, "values": {"filled_shells": {"V 3d": {"electrons_per_atom": 3.8, "centre_eV": -2.14, "lower_mark_eV": -5.6, "upper_mark_eV": -0.6}, "Mo 4d": {"electrons_per_atom": 5.2, "centre_eV": -2.75, "lower_mark_eV": null, "upper_mark_eV": -0.4}, "Se 4p": {"electrons_per_atom": 4.3, "centre_eV": -3.1, "lower_mark_eV": -5.2, "upper_mark_eV": -1.1}}, "states_at_the_fermi_level_per_eV_per_atom": 0.12, "mean_states_per_eV_per_atom_in_ranges_from_the_fermi_level": {"−1.5 to 0 eV": 0.72, "−0.3 to 0 eV": 0.28, "0 to 0.3 eV": 0.13, "0 to 1.5 eV": 0.42}, "shares_at_the_fermi_level_percent": {"V 3d": 36, "Mo 4d": 32, "Se 4p": 27, "the rest": 5}, "states_at_the_fermi_level_per_eV_per_atom_of_its_element": {"V 3d": 0.17, "Mo 4d": 0.45, "Se 4p": 0.048}}, "ground_state": {"method": "r²SCAN+rVV10", "program": "our DFT code", "energy_above_hull_meV_per_atom": 24, "magnetic_order": "ferromagnetic", "kind_of_order_is_decided_in_this_method": false}, "notes_on_the_results": {"notes": ["Part of Mo 4d lies far down, among the s bands, which pull its lower mark down to −7.3 eV, so that isn't given as a value.", "Within 1.5 eV of the Fermi level the density of states, per eV and atom and averaged over about 0.1 eV, is highest (1.37) at −1.45 eV. Within 1.5 eV of the Fermi level it is lowest (0.11) at +0.05 eV.", "The remaining notes are on the crystal's structure and ground state.", "The magnetic order is undecided, since the lowest states are too close to rank with confidence."]}, "run_times": {"this_property": ["Our DFT code, r²SCAN+rVV10 single point with density of states (12 atoms, 198 k-points, 1,440-point k-mesh for the density of states, spin-polarised): 6.7 min on 16 vCPUs (Intel Xeon)."]}}